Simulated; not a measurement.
{"series": "Adsorption of the compounds MH4 on α-cristobalite SiO₂(101) with 2.4 OSiMe₃ and 2.4 OH per nm²", "what_changes": "the central atom M", "about": "These values are gathered from the members' own records, and the series may have further members that aren't given here. A pair of members is compared in the methods that have both. The methods disagree on it if two put it in opposite orders, each by more than any stated margin, and it's otherwise too close to tell if one is within that margin. Signs are counted likewise. A percentage is null where the mean size is within the margin. Agreement between methods doesn't show that they're right.", "quantities": [{"quantity": "adsorption energy, in eV", "methods_and_checks": ["Plane-wave PAW DFT, with one adsorbate in a periodic slab's cell. A learned potential proposed the poses, r²SCAN+rVV10 relaxed the best, and the other functionals took its lowest structure, which they relaxed again on metals and left as it was elsewhere, so another form may be lower in them. Each value is for the lowest structure found in which the adsorbate stays whole, counted from the clean slab and the free adsorbate, and is negative for binding. A member that reacted in every start, or in effect in its lowest structure, is missing. Reactions weren't searched for and no barrier was calculated, so a member with no remark on a lower product may be only metastable too. Members can also differ in their cell, as each one's coverage shows, and unlike surfaces in their slab's thickness and in how fully they're ended."], "members": [{"member": "CH4", "note": "0.6 per nm²; no bond to the surface, reaching below the outermost atoms; its class is unchecked against measurements", "r²SCAN+rVV10": -0.22, "rev-vdW-DF2": -0.19, "RPBE-D3": -0.22, "HSE06-D3": -0.23, "ωB97M-V": -0.24}, {"member": "SiH4", "note": "0.6 per nm²; no bond to the surface, reaching below the outermost atoms; its class is unchecked against measurements", "r²SCAN+rVV10": -0.28, "rev-vdW-DF2": -0.25, "RPBE-D3": -0.24, "HSE06-D3": -0.35, "ωB97M-V": -0.34}, {"member": "GeH4", "note": "0.6 per nm²; no bond to the surface, reaching below the outermost atoms; its class is unchecked against measurements", "r²SCAN+rVV10": -0.28, "rev-vdW-DF2": -0.24, "RPBE-D3": -0.24, "HSE06-D3": -0.36, "ωB97M-V": -0.34}], "agreement": {"margin": 0.05, "all methods": {"on_each_member's_sign": {"agree": 3, "disagree": 0}, "on_each_pair's_order": {"agree": 0, "disagree": 0, "too_close_to_tell": 3}}, "rev-vdW-DF2 against r²SCAN+rVV10": {"on_each_member's_sign": {"agree": 3, "disagree": 0}, "on_each_pair's_order": {"agree": 1, "disagree": 0, "too_close_to_tell": 2}, "mean_difference": 0.0333, "mean_absolute_difference_as_percent_of_the_mean_size": 12.8, "mean_absolute_difference_in_changes_between_members_as_percent_of_their_mean_size": null}, "RPBE-D3 against r²SCAN+rVV10": {"on_each_member's_sign": {"agree": 3, "disagree": 0}, "on_each_pair's_order": {"agree": 0, "disagree": 0, "too_close_to_tell": 3}, "mean_difference": 0.0267, "mean_absolute_difference_as_percent_of_the_mean_size": 10.3, "mean_absolute_difference_in_changes_between_members_as_percent_of_their_mean_size": null}, "HSE06-D3 against r²SCAN+rVV10": {"on_each_member's_sign": {"agree": 3, "disagree": 0}, "on_each_pair's_order": {"agree": 2, "disagree": 0, "too_close_to_tell": 1}, "mean_difference": -0.0533, "mean_absolute_difference_as_percent_of_the_mean_size": 20.5, "mean_absolute_difference_in_changes_between_members_as_percent_of_their_mean_size": null}, "ωB97M-V against r²SCAN+rVV10": {"on_each_member's_sign": {"agree": 3, "disagree": 0}, "on_each_pair's_order": {"agree": 2, "disagree": 0, "too_close_to_tell": 1}, "mean_difference": -0.0467, "mean_absolute_difference_as_percent_of_the_mean_size": 17.9, "mean_absolute_difference_in_changes_between_members_as_percent_of_their_mean_size": null}}}]}